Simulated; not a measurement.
{"formula": "Zr4Ir3Pt", "space_group": "Pm", "property": "plasma frequency and Fermi velocity", "method": {"name": "r²SCAN", "program": "The DFT code and BoltzTraP2 26.3.1", "known_error": "In our tests on 28 metals, its plasma frequencies missed the measured ones by 13% in the median and were mostly too high, most of all in the magnets Fe and FeSn, at 1.7 and 2.6 times the measured."}, "notes": ["BoltzTraP2 interpolated the bands from 2793 irreducible k-points. The sums over the Fermi surface are at 300 K, without spin–orbit coupling. The plasma frequency is Drude's, unscreened. All electrons are taken to have one mean free path λ, which isn't calculated. Correlations that make electrons heavier are left out."], "values": {"plasma_frequency_eV": 3.41, "rms_fermi_velocity_1e5_m_per_s": 3.26, "resistivity_times_mean_free_path_1e-16_ohm_m2": 15.2, "lowest_plasma_frequency_eV": 2.98, "highest_plasma_frequency_eV": 3.78, "resistivity_times_mean_free_path_along_best_axis_1e-16_ohm_m2": 12.1, "resistivity_times_mean_free_path_along_worst_axis_1e-16_ohm_m2": 19.6}, "structure": {"cell": {"a": 5.409, "b": 4.411, "c": 6.226, "beta": 89.81}, "sites": [["Zr", "1a", 0, 0, 0], ["Zr", "1a", 0.2209, 0, 0.4883], ["Zr", "1b", 0.4987, 0.5, 0.8463], ["Zr", "1b", 0.7185, 0.5, 0.343], ["Ir", "1a", 0.5331, 0, 0.1205], ["Ir", "1a", 0.6867, 0, 0.6267], ["Ir", "1b", 0.1947, 0.5, 0.2144], ["Pt", "1b", 0.019, 0.5, 0.7138]], "relaxed_in": "r²SCAN", "starting_structure": "a guess, made by putting other elements into another crystal's structure, and relaxing or resizing it with learned potentials"}, "ground_state": {"method": "r²SCAN", "program": "dft", "energy_above_hull_meV_per_atom": 13, "magnetic_order": "none"}, "notes_on_the_results": {"notes": ["The plasma frequency is 3.78 eV along c, 3.42 along a and 2.98 along b, with a root mean square of 3.41. On their own k-mesh, these sums have 0.78 states per eV and atom at the Fermi level.", "The resistivity times λ is 12.1 × 10⁻¹⁶ Ω m² along c, 15.6 along a and 19.6 along b, with a harmonic mean of 15.2."]}, "run_times": {"this_property": ["r²SCAN single point with band energies, 9 runs (8 atoms, 300 k-points): from 16 s (bands at 145 k-points) to 42 s (bands at 931 k-points) on 16 vCPUs (AMD EPYC), summing to 4.3 min.", "BoltzTraP2, band interpolation and Boltzmann transport, 4 runs (8 atoms, 7 bands): from 4 s (145 irreducible k-points) to 42 s (2,793 irreducible k-points) on 4 vCPUs (AMD EPYC), summing to 58 s.", "Together these used 73 vCPU-minutes."]}}